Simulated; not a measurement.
{"material": "P-4m2 AlInAs₂(001) [zincblende (100)] on Cmcm BaZnOS(010)", "family": "junctions of semiconductors and insulators", "design": {"substrate": "BaZnOS", "film": "AlInAs2", "fit": 1}, "method": "One abrupt interface between two stoichiometric slabs in vacuum, at 0 K, with the film strained to the substrate. Indices are on the axes of each space group's standard setting. Each crystal was relaxed beforehand in r²SCAN+rVV10 in VASP. The learned potential PET-MAD ranked its faces and endings, and with D3 chose the arrangement, and but for magnetic metals and some other magnets set the film's thinning and inner displacements and each slab's far face, which DFT holds as they are. r²SCAN+rVV10 in our DFT code (PAW, 480 eV, dipole correction) relaxed up to 6 Å on each side of the interface, and the same atoms of each slab alone, for up to three pairs of endings. The values are those of the pair with the highest work of separation less the cost of its two cuts, which is the potential's less what the bare slabs gain in DFT. Band edges are those of the unstrained bulk crystals in HSE06, plus any spin–orbit shift from r²SCAN in VASP, lined up by the atoms' potentials in each slab's middle, and followed to the interface along any field there.", "check_against_measurements": {"summary": "The valence offsets were compared with published measurements on 103 pairs, whatever face was measured, and the conduction offsets on 40, many of them derived from measured gaps. They were 0.91 and 0.93 eV off (root mean square). Half of the valence offsets were within 0.38 eV, but 19 missed by over 1 eV, and the worst by 3.9 eV. Sorted afterwards, those with a face that is said to be made neutral by a partly filled plane, or with a warning of a field, did no better than predicting no change, and those with a gap of over 6 eV were about 1.2 eV off. The work and the dipole are unchecked. About a fifth of the library was added after this comparison: most of its magnets, ordered alloys and semimetals, every crystal of over 24 atoms, and those with Pr, Nd or a noble gas.", "properties": {"valence offset": {"bar": "missed, with a mean error in a change of 0.92 eV, against a bar of 0.35 and 1.76 for predicting no change", "least_change_taken_as_resolved": "0.95 eV"}, "conduction offset": {"bar": "missed, with a mean error in a change of 0.70 eV, against a bar of 0.35 and 1.42 for predicting no change", "least_change_taken_as_resolved": "0.95 eV"}}}, "warnings": ["Under this face, AlInAs₂'s ordered cell has planes with unlike shares of In and Al, where a random alloy's are alike. So its bare levels and the values belong to this ordering and ending, and needn't be the alloy's.", "AlInAs₂ is a small ordered cell, which stands for a crystal whose mixed atoms are usually disordered. Its gap and band edges may differ from a random one's by a few tenths of an eV.", "Nothing tests how far the two crystals would react in time, or whether this interface could be grown. Other faces, endings or oxygen contents can give very different values."], "caution": "Some of these results are doubtful; see the notes after them.", "substrate": {"formula": "BaZnOS", "space_group": "Cmcm", "lattice_lengths_A": [3.932, 12.838, 6.094], "face": "(010)", "cells_in_the_ending": 1, "outer_planes_before_relaxing": "S, BaZn at 1.2 Å, O₂ at 2.5 Å", "on_the_relaxed_bare_face": "each element's outermost atom lies at a depth of 0.0 Å for S, 1.2 Å for Zn, 1.2 Å for Ba and 2.5 Å for O", "hse06_gap_eV": 3.38, "r2scan_rvv10_gap_without_spin_orbit_coupling_eV": 2.62, "spin_orbit_coupling_included": true, "bare_ionisation_energy_eV": 6.26, "bare_electron_affinity_eV": 2.89}, "film": {"formula": "AlInAs2", "space_group": "P-4m2", "lattice_lengths_A": [4.14, 4.14, 5.898], "face": "(001)", "cells_in_the_ending": 2, "outer_planes_before_relaxing": "In, As₂ at 1.6 Å, Al₂ at 2.9 Å", "on_the_relaxed_bare_face": "each element's outermost atom lies at a depth of 0.0 Å for In, 0.3 Å for As and 1.6 Å for Al", "note": "The lattice lengths are the unstrained crystal's, and the bare levels the strained film's.", "hse06_gap_eV": 1.4, "r2scan_rvv10_gap_without_spin_orbit_coupling_eV": 1.22, "spin_orbit_coupling_included": true, "bare_ionisation_energy_eV": 5.06, "bare_electron_affinity_eV": 3.66}, "fit": "4 cells of AlInAs₂(001) on 3 of BaZnOS(010), with [1-10] along [001], in 71.9 Å² and 136 atoms; the film is strained by +4.1% and +0.7% in the plane and −2.6% along its normal", "values": {"valence_offset_eV": 1.78, "conduction_offset_eV": -0.2, "work_of_separation_J_per_m2": 0.51, "shortest_distance_across_A": 2.65, "interface_dipole_eV": 0.57, "alignment": "straddling (type I), with the lower conduction edge in AlInAs₂ and the higher valence edge in AlInAs₂"}, "standard_errors": {}, "definitions": {"valence_offset_eV": "The film's valence edge less the substrate's.", "conduction_offset_eV": "The film's conduction edge less the substrate's.", "work_of_separation_J_per_m2": "The energy to part the interface into two relaxed slabs, with the film still strained.", "shortest_distance_across_A": "The shortest distance between an atom of the substrate and one of the film.", "interface_dipole_eV": "How far joining raises the film's levels against the substrate's, from where a common vacuum level puts them."}, "search": ["the learned potential PET-MAD, with D3's dispersion, relaxed 32 placings, and has a work of separation of 0.47 J/m² for this one", "BaZnOS ends, before relaxing and in one cell of its face, in S, BaZn at 1.2 Å, O₂ at 2.5 Å", "AlInAs₂(001) is made neutral by a partly filled outer plane, and ends, before relaxing and in 2 cells of its face, in In, As₂ at 1.6 Å, Al₂ at 2.9 Å", "AlInAs₂'s indices are on its ordered cell's axes, and its (001) is the (100) face of its parent zincblende"], "other_endings": [], "bonding": "shortest distance across 2.65 Å (In–S, the film's atom first); contacts within 1.17 times their covalent radii and 0.7 Å of both atoms' shortest: In–S 2.8 per nm² at 2.65 Å", "structure": {"cell_A": [[0.0, 6.094, 0.0], [-11.796, 0.0, 0.0], [0.0, 0.0, 53.76]], "symbols": "S Ba Zn O O Zn Ba S S Ba Zn O O Zn Ba S S Ba Zn O O Zn Ba S S Ba Zn O O Zn Ba S S Ba Zn O O Zn Ba S S Ba Zn O O Zn Ba S S Ba Zn O O Zn Ba S S Ba Zn O O Zn Ba S S Ba Zn O O Zn Ba S In As As Al Al As As In In As As Al Al As As In In As As Al Al As As In In As As Al Al As As In In As As Al Al As As In In As As Al Al As As In In As As Al Al As As In In As As Al Al As As In", "substrate_atoms": 72, "positions_from_the_learned_potential_A": [[-5.9, 1.52, 6.54], [-5.9, 4.57, 7.71], [-7.87, 1.52, 7.71], [-7.87, 3.07, 9.0], [-7.87, 6.06, 8.99], [-3.93, 4.57, 10.29], [-5.89, 1.53, 10.34], [-5.9, 4.57, 11.48], [-7.86, 1.52, 12.94], [-7.86, 4.57, 14.05], [-5.9, 1.52, 14.15], [-5.9, 3.05, 15.42], [-5.9, 0.0, 15.42], [-5.9, 4.57, 16.68], [-3.93, 1.52, 16.79], [-7.86, 4.57, 17.9], [-5.9, 1.5, 19.35], [-5.88, 4.52, 20.44], [-7.86, 1.52, 20.58], [-7.94, 2.99, 21.89], [-7.77, 0.0, 21.85], [-3.85, 4.47, 23.04], [-5.88, 1.31, 23.25], [-5.86, 4.28, 24.14], [-1.97, 1.52, 6.54], [-1.96, 4.57, 7.71], [-3.93, 1.52, 7.71], [-3.94, 3.07, 9.0], [-3.93, 6.06, 8.99], [-0.0, 4.57, 10.29], [-1.96, 1.53, 10.34], [-1.97, 4.57, 11.48], [-3.93, 1.52, 12.94], [-3.93, 4.57, 14.05], [-1.97, 1.52, 14.15], [-1.97, 3.05, 15.42], [-1.97, 0.0, 15.42], [-1.97, 4.57, 16.68], [-0.0, 1.52, 16.79], [-3.93, 4.57, 17.9], [-1.97, 1.53, 19.31], [-1.97, 4.58, 20.43], [-3.91, 1.46, 20.56], [-3.86, 2.9, 21.86], [-3.99, 6.03, 21.82], [-0.09, 4.66, 23.03], [-1.95, 1.55, 23.33], [-1.97, 4.6, 24.27], [-9.83, 1.52, 6.54], [-9.83, 4.57, 7.71], [-0.0, 1.52, 7.71], [-0.0, 3.07, 9.0], [-0.0, 6.06, 8.99], [-7.86, 4.57, 10.29], [-9.83, 1.53, 10.34], [-9.83, 4.57, 11.48], [-11.8, 1.52, 12.94], [-11.8, 4.57, 14.05], [-9.83, 1.52, 14.15], [-9.83, 3.05, 15.42], [-9.83, 0.0, 15.42], [-9.83, 4.57, 16.68], [-7.86, 1.52, 16.79], [-11.8, 4.57, 17.9], [-9.82, 1.55, 19.36], [-9.84, 4.63, 20.45], [-0.02, 1.57, 20.55], [-11.77, 3.04, 21.89], [-0.06, 0.07, 21.79], [-7.86, 4.56, 23.07], [-9.84, 1.72, 23.26], [-9.87, 4.84, 24.11], [-1.91, 1.58, 47.22], [-9.54, 5.9, 47.04], [-0.17, 3.34, 47.05], [-1.91, 4.62, 45.66], [-10.76, 1.57, 45.65], [-0.44, 0.05, 44.32], [-9.27, 3.09, 44.32], [-1.91, 1.57, 42.76], [-10.75, 4.62, 42.76], [-9.28, 0.04, 41.2], [-0.43, 3.09, 41.2], [-1.91, 4.61, 39.89], [-10.75, 1.57, 39.89], [-0.43, 0.04, 38.58], [-9.28, 3.09, 38.58], [-1.91, 1.57, 37.02], [-10.75, 4.62, 37.02], [-9.28, 0.04, 35.46], [-0.43, 3.09, 35.46], [-1.91, 4.61, 34.15], [-10.75, 1.57, 34.15], [-0.43, 0.04, 32.84], [-9.28, 3.09, 32.84], [-1.91, 1.57, 31.28], [-10.75, 4.62, 31.28], [-9.29, 0.01, 29.74], [-0.43, 3.12, 29.71], [-1.91, 4.61, 28.32], [-10.75, 1.56, 28.44], [-0.6, 0.31, 26.99], [-9.02, 2.77, 27.06], [-10.64, 4.64, 26.62], [-7.8, 1.58, 47.22], [-3.64, 5.9, 47.04], [-6.07, 3.34, 47.05], [-7.81, 4.62, 45.66], [-4.86, 1.57, 45.65], [-6.34, 0.05, 44.32], [-3.37, 3.09, 44.32], [-7.81, 1.57, 42.76], [-4.86, 4.62, 42.76], [-3.38, 0.04, 41.2], [-6.33, 3.09, 41.2], [-7.81, 4.61, 39.89], [-4.86, 1.57, 39.89], [-6.33, 0.04, 38.58], [-3.38, 3.09, 38.58], [-7.81, 1.57, 37.02], [-4.86, 4.62, 37.02], [-3.38, 0.04, 35.46], [-6.33, 3.09, 35.46], [-7.81, 4.61, 34.15], [-4.86, 1.57, 34.15], [-6.33, 0.04, 32.84], [-3.38, 3.09, 32.84], [-7.81, 1.57, 31.28], [-4.86, 4.62, 31.28], [-3.38, 0.01, 29.71], [-6.32, 3.12, 29.74], [-7.8, 4.61, 28.39], [-4.86, 1.56, 28.44], [-6.59, 0.37, 27.05], [-3.22, 2.81, 27.0], [-4.98, 4.58, 26.61]], "relaxed_positions_A": [[-5.9, 1.52, 6.54], [-5.9, 4.57, 7.71], [-7.87, 1.52, 7.71], [-7.87, 3.07, 9.0], [-7.87, 6.06, 8.99], [-3.93, 4.57, 10.29], [-5.89, 1.53, 10.34], [-5.9, 4.57, 11.48], [-7.86, 1.52, 12.94], [-7.86, 4.57, 14.05], [-5.9, 1.52, 14.15], [-5.9, 3.05, 15.42], [-5.9, 0.0, 15.42], [-5.9, 4.57, 16.68], [-3.93, 1.52, 16.79], [-7.86, 4.57, 17.9], [-5.9, 1.5, 19.35], [-5.88, 4.52, 20.47], [-7.86, 1.52, 20.58], [-7.94, 3.0, 21.88], [-7.77, 0.01, 21.85], [-3.85, 4.47, 23.04], [-5.88, 1.32, 23.25], [-5.86, 4.3, 24.13], [-1.97, 1.52, 6.54], [-1.96, 4.57, 7.71], [-3.93, 1.52, 7.71], [-3.94, 3.07, 9.0], [-3.93, 6.06, 8.99], [-0.0, 4.57, 10.29], [-1.96, 1.53, 10.34], [-1.97, 4.57, 11.48], [-3.93, 1.52, 12.94], [-3.93, 4.57, 14.05], [-1.97, 1.52, 14.15], [-1.97, 3.05, 15.42], [-1.97, 0.0, 15.42], [-1.97, 4.57, 16.68], [0.0, 1.52, 16.79], [-3.93, 4.57, 17.9], [-1.97, 1.53, 19.31], [-1.97, 4.58, 20.45], [-3.91, 1.46, 20.56], [-3.86, 2.92, 21.85], [-3.98, 6.04, 21.82], [-0.09, 4.66, 23.04], [-1.96, 1.55, 23.34], [-1.97, 4.6, 24.27], [-9.83, 1.52, 6.54], [-9.83, 4.57, 7.71], [-0.0, 1.52, 7.71], [-0.0, 3.07, 9.0], [-0.0, 6.06, 8.99], [-7.86, 4.57, 10.29], [-9.83, 1.53, 10.34], [-9.83, 4.57, 11.48], [-11.8, 1.52, 12.94], [-11.8, 4.57, 14.05], [-9.83, 1.52, 14.15], [-9.83, 3.05, 15.42], [-9.83, 0.0, 15.42], [-9.83, 4.57, 16.68], [-7.86, 1.52, 16.79], [-11.8, 4.57, 17.9], [-9.83, 1.55, 19.36], [-9.84, 4.62, 20.47], [-0.02, 1.57, 20.56], [-11.77, 3.05, 21.88], [-0.06, 0.07, 21.79], [-7.85, 4.56, 23.07], [-9.84, 1.72, 23.26], [-9.86, 4.83, 24.11], [-1.91, 1.57, 47.24], [-9.53, 5.9, 47.06], [-0.17, 3.34, 47.06], [-1.91, 4.61, 45.67], [-10.76, 1.56, 45.66], [-0.44, 0.04, 44.33], [-9.27, 3.08, 44.33], [-1.91, 1.56, 42.78], [-10.75, 4.61, 42.78], [-9.28, 0.04, 41.22], [-0.43, 3.08, 41.22], [-1.91, 4.61, 39.9], [-10.75, 1.56, 39.9], [-0.43, 0.04, 38.59], [-9.28, 3.08, 38.59], [-1.91, 1.56, 37.03], [-10.75, 4.61, 37.03], [-9.28, 0.04, 35.47], [-0.43, 3.08, 35.47], [-1.91, 4.61, 34.16], [-10.75, 1.56, 34.16], [-0.43, 0.04, 32.85], [-9.28, 3.08, 32.85], [-1.91, 1.56, 31.29], [-10.75, 4.61, 31.29], [-9.28, 0.01, 29.74], [-0.43, 3.11, 29.72], [-1.91, 4.61, 28.33], [-10.75, 1.56, 28.44], [-0.61, 0.32, 26.99], [-9.04, 2.77, 27.06], [-10.67, 4.64, 26.62], [-7.8, 1.57, 47.24], [-3.64, 5.9, 47.06], [-6.07, 3.34, 47.06], [-7.81, 4.61, 45.67], [-4.86, 1.56, 45.66], [-6.34, 0.04, 44.33], [-3.37, 3.08, 44.33], [-7.81, 1.56, 42.78], [-4.86, 4.61, 42.78], [-3.38, 0.04, 41.22], [-6.33, 3.08, 41.22], [-7.81, 4.61, 39.9], [-4.86, 1.56, 39.9], [-6.33, 0.04, 38.59], [-3.38, 3.08, 38.59], [-7.81, 1.56, 37.03], [-4.86, 4.61, 37.03], [-3.38, 0.04, 35.47], [-6.33, 3.08, 35.47], [-7.81, 4.61, 34.16], [-4.86, 1.56, 34.16], [-6.33, 0.04, 32.85], [-3.38, 3.08, 32.85], [-7.81, 1.56, 31.29], [-4.86, 4.61, 31.29], [-3.38, 0.01, 29.72], [-6.33, 3.11, 29.74], [-7.8, 4.61, 28.4], [-4.86, 1.56, 28.45], [-6.57, 0.35, 27.05], [-3.21, 2.8, 27.0], [-4.95, 4.57, 26.61]], "largest_force_eV_per_A": 0.042}, "notes_on_the_results": {"known_limit": "Our DFT code often warns that a k-mesh, which is shifted off Γ, lacks the crystal's symmetry. For 107 bulk crystals with that warning, the HSE06 gaps were within 0.1 eV of VASP's. Its effect on the slabs is untested. ", "warnings": ["AlInAs₂'s bare levels, and so the dipole, are those of its partly filled plane, and may be far from a real surface's. So may the line-up, where the crystals hardly bond.", "Alone, the slab of AlInAs₂ has rearranged, moving an atom of In by 1.2 Å, much as in the joined cell. Its bare levels are that slab's, and the work is measured against it."]}, "run_times": ["structure search with the learned potential PET-MAD and D3 (136 atoms): 333 s on 16 vCPUs (AMD EPYC).", "r²SCAN+rVV10 potentials and edges of a bulk crystal in our DFT code, 2 runs (4 to 8 atoms): 4 to 7 s each on 16 vCPUs (AMD EPYC, Intel Xeon).", "HSE06 band edges of a bulk crystal in our DFT code, 2 runs (4 to 8 atoms): 7 to 10 s each on 16 vCPUs (AMD EPYC).", "r²SCAN+rVV10 relaxation of a slab in our DFT code, 3 runs (64 to 136 atoms): 89 to 451 s each on 16 vCPUs (Intel Xeon).", "r²SCAN+rVV10 single point of a slab in our DFT code, 3 runs (64 to 136 atoms): 57 to 234 s each on 16 vCPUs (Intel Xeon)."]}